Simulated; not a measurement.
{"formula": "Y2Cu3In5", "space_group": "Ibam", "property": "orbital make-up of the electronic states", "method": {"name": "r²SCAN, with Löwdin's projections of the states", "program": "our DFT code", "known_error": "In our tests on 61 crystals, our DFT code and VASP agreed within 0.05 eV on a centre and 1 point on a share nine times in ten, but another choice of orbitals often changes a share by 10 to 60% of itself, and typically moves a centre by 0.1 eV, or by 0.3 for an early metal's d and 0.7 for a metal's p."}, "notes": ["Our DFT code projects the states on free atoms' orbitals, made orthogonal by Löwdin's method, and our own script averages over energy, so counts and shares are approximate.", "A shell's centre is the mean energy of the middle 80% of its filled states, over all its element's atoms, and its marks are the means around their 10% and 90% points. Its count includes its share of the bonds, so a formally empty shell has one too.", "Energies are from the Fermi level, and states are counted down to −12 eV, or −17 for Y 4d, In 5s and In 5p. A shell may have gaps between its marks, so its centre is a mean and needn't be a level. Weight in a distant band can pull a mark far out, and the centre too.", "Densities of states are of both spins, and are converged to about 5%, except beside narrow peaks and in dips. Those at the Fermi level are averaged over about 0.1 eV, so beside a steep edge they take in its tail.", "The rest of the states lies in shells that aren't named, such as most elements' outer s, or in no orbital, as between the atoms. Most metals' empty p shells aren't projected on, so their neighbours' counts and shares take in part of that weight.", "The d shell of Y is wide enough to take in part of the neighbours' states, so its weight in the filled states and at the Fermi level can be too high.", "These states are calculated without spin–orbit coupling, which would split In 5p."], "values": {"filled_shells": {"Y 4d": {"electrons_per_atom": 2.1, "centre_eV": -1.97, "lower_mark_eV": -5.9, "upper_mark_eV": -0.3}, "Cu 3d": {"electrons_per_atom": 9.7, "centre_eV": -3.29, "lower_mark_eV": -3.9, "upper_mark_eV": -2.6}, "In 5s": {"electrons_per_atom": 1.1, "centre_eV": -5.99, "lower_mark_eV": -8.8, "upper_mark_eV": -1.9}, "In 5p": {"electrons_per_atom": 2.4, "centre_eV": -2.97, "lower_mark_eV": -7.0, "upper_mark_eV": -0.6}}, "states_at_the_fermi_level_per_eV_per_atom": 0.37, "mean_states_per_eV_per_atom_in_ranges_from_the_fermi_level": {"−1.5 to 0 eV": 0.48, "−0.3 to 0 eV": 0.4, "0 to 0.3 eV": 0.35, "0 to 1.5 eV": 0.28}, "shares_at_the_fermi_level_percent": {"Y 4d": 42, "In 5p": 38, "Cu 3d": 7, "In 5s": 6, "the rest": 7}, "states_at_the_fermi_level_per_eV_per_atom_of_its_element": {"Y 4d": 0.78, "Cu 3d": 0.088, "In 5s": 0.042, "In 5p": 0.28}}, "structure": {"cell": {"a": 11.092, "b": 12.324, "c": 6.202}, "sites": [["Y", "8j", 0.2406, 0.3612, 0], ["Cu", "4a", 0, 0, 0.25], ["Cu", "8j", 0.125, 0.6323, 0], ["In", "4b", 0.5, 0, 0.25], ["In", "8g", 0, 0.2401, 0.25], ["In", "8j", 0.155, 0.0976, 0]], "relaxed_in": "r²SCAN", "starting_structure": "a guess, made by putting other elements into a known structure and scaling its cell"}, "ground_state": {"method": "r²SCAN", "program": "our DFT code", "energy_above_hull_meV_per_atom": 75, "magnetic_order": "none"}, "notes_on_the_results": {"notes": ["Within 1.5 eV of the Fermi level the density of states, per eV and atom and averaged over about 0.1 eV, is highest (0.58) at −1.15 eV. Within 1.5 eV of the Fermi level it is lowest (0.21) at +0.85 eV."]}, "run_times": {"this_property": ["Our DFT code, r²SCAN single point with density of states (20 atoms, 7×7×7 k-mesh, 12×12×12 k-mesh for the density of states): 3.5 min on 16 vCPUs (Intel Xeon)."]}}